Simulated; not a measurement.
{"formula": "V8Mo3", "space_group": "C2/m", "property": "plasma frequency and Fermi velocity", "method": {"name": "r²SCAN", "program": "The DFT code and BoltzTraP2 26.3.1", "known_error": "In our tests on 28 metals, its plasma frequencies missed the measured ones by 13% in the median and were mostly too high, most of all in the magnets Fe and FeSn, at 1.7 and 2.6 times the measured."}, "notes": ["BoltzTraP2 interpolated the bands from 16660 irreducible k-points. The sums over the Fermi surface are at 300 K, without spin–orbit coupling. The plasma frequency is Drude's, unscreened. All electrons are taken to have one mean free path λ, which isn't calculated. Correlations that make electrons heavier are left out."], "caution": "The crystal's structure or ground state is in some doubt; see the notes after the results.", "values": {"plasma_frequency_eV": 5.05, "rms_fermi_velocity_1e5_m_per_s": 3.4, "resistivity_times_mean_free_path_1e-16_ohm_m2": 7.31, "lowest_plasma_frequency_eV": 4.82, "highest_plasma_frequency_eV": 5.32, "resistivity_times_mean_free_path_along_best_axis_1e-16_ohm_m2": 6.76, "resistivity_times_mean_free_path_along_worst_axis_1e-16_ohm_m2": 8.04}, "structure": {"cell": {"a": 12.384, "b": 4.325, "c": 6.53, "beta": 119.44}, "sites": [["V", "4i", 0.0899, 0, 0.4538], ["V", "4i", 0.1814, 0, 0.9148], ["V", "4i", 0.3643, 0, 0.8181], ["V", "4i", 0.4508, 0, 0.2735], ["Mo", "2a", 0, 0, 0], ["Mo", "4i", 0.2764, 0, 0.3638]], "relaxed_in": "r²SCAN", "starting_structure": "a guess, made by putting other elements into another crystal's structure, and relaxing or resizing it with learned potentials"}, "ground_state": {"method": "r²SCAN", "program": "dft", "energy_above_hull_meV_per_atom": 6, "magnetic_order": "none"}, "notes_on_the_results": {"notes": ["The plasma frequency is 5.32 eV at 21° from the normal to the ab plane, 5.00 along b and 4.82 along [10−1], with a root mean square of 5.05. On their own k-mesh, these sums have 1.17 states per eV and atom at the Fermi level.", "The resistivity times λ is 6.76 × 10⁻¹⁶ Ω m² at 19° from the normal to the ab plane, 7.25 along b and 8.04 at 19° from a, with a harmonic mean of 7.31.", "The remaining notes are on the crystal's structure and ground state.", "Learned potentials relaxed some other structures of this formula and put them higher, and DFT didn't calculate them, so one may still be lower."]}, "run_times": {"this_property": ["r²SCAN single point with band energies, 32 runs (11 atoms, 288 k-points): from 15 s (bands at 144 k-points) to 36 s (bands at 1,190 k-points) on 16 vCPUs (AMD EPYC), summing to 14 min.", "BoltzTraP2, band interpolation and Boltzmann transport, 4 runs (11 atoms, 10 bands): from 4 s (144 irreducible k-points) to 39 s (2,651 irreducible k-points) on 4 vCPUs (AMD EPYC), summing to 57 s.", "BoltzTraP2, band interpolation and Boltzmann transport, 2 runs (11 atoms, 10 bands): 3.0 min (8,124 irreducible k-points) and 21 min (16,660 irreducible k-points) on 32 vCPUs (AMD EPYC).", "Together these used 17 vCPU-hours."]}}